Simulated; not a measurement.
{"formula": "La11Y5O24", "space_group": "C2", "property": "dielectric response", "method": {"name": "r²SCAN perturbation theory, at 0 K", "program": "dft", "known_error": "In our tests against measurements, in r²SCAN, electronic permittivities of main-group and closed-shell compounds were typically 4% too high (65 crystals), and static ones under 20 were 4% off (85, mostly measured at room temperature)."}, "notes": ["The indices and the reflectance, at normal incidence, hold well below the gap and above the vibrations, and the polarisability is by Clausius and Mossotti's relation. A single permittivity is a mean over directions, and the single index and the reflectance follow from the mean electronic permittivity. The principal indices are listed lowest first, and the birefringence is their spread.", "Tensors have x along a and y in the plane of a and b, and a Born tensor is that of the atom at its site's listed position, with a row for each direction of the field. An element's sites are numbered in the structure's order.", "The listed frequencies are harmonic, at Γ and transverse, with each degenerate set given once. Stability away from Γ wasn't calculated.", "The static permittivity is for a cell that keeps its shape, so it leaves out any part from a piezoelectric strain.", "The remaining notes are on the crystal's structure and ground state.", "The gap in r²SCAN is typically 20 to 30% too narrow, by our tests."], "values": {"static_permittivity": 16.1, "electronic_permittivity": 3.95, "ionic_permittivity": 12.2, "refractive_index": 1.99, "principal_refractive_indices": [1.985, 1.987, 1.988], "birefringence": 0.003, "reflectance_below_the_gap": 0.109, "electronic_polarisability_Å3_per_formula_unit": 81.8, "static_permittivity_tensor": [[16.1, 0, 0], [0, 16.1, 0], [0, 0, 16.2]], "electronic_permittivity_tensor": [[3.95, 0, 0], [0, 3.94, 0], [0, 0, 3.95]], "born_charges_e": [{"site": "La1", "mean": 3.95, "tensor": [[4.4, 0, -0.23], [0, 3.87, 0], [-0.26, 0, 3.57]]}, {"site": "La2", "mean": 3.95, "tensor": [[3.64, 0, -0.28], [0, 3.83, 0], [-0.23, 0, 4.38]]}, {"site": "La3", "mean": 3.95, "tensor": [[3.54, 0, -0.23], [0, 3.9, 0], [-0.21, 0, 4.41]]}, {"site": "La4", "mean": 3.93, "tensor": [[3.79, -0.26, 0.06], [-0.27, 4.23, 0.31], [0.04, 0.29, 3.78]]}, {"site": "La5", "mean": 3.95, "tensor": [[3.84, 0.33, 0.05], [0.32, 4.19, -0.29], [0.04, -0.23, 3.81]]}, {"site": "La6", "mean": 3.94, "tensor": [[4.05, -0.34, 0.17], [-0.31, 3.73, -0.33], [0.19, -0.31, 4.03]]}, {"site": "La7", "mean": 3.95, "tensor": [[4.02, -0.3, 0.2], [-0.28, 3.75, -0.29], [0.2, -0.3, 4.07]]}, {"site": "Y1", "mean": 3.62, "tensor": [[4.06, 0, -0.19], [0, 3.45, 0], [-0.23, 0, 3.35]]}, {"site": "Y2", "mean": 3.82, "tensor": [[4.31, 0.04, -0.06], [-0.11, 3.81, -0.74], [0.03, -0.72, 3.34]]}, {"site": "Y3", "mean": 3.8, "tensor": [[3.32, 0.73, 0.05], [0.7, 3.8, 0.02], [-0.05, -0.09, 4.28]]}, {"site": "O1", "mean": -2.52, "tensor": [[-2.48, -0.26, -0.04], [-0.17, -2.77, -0.04], [0.01, -0.04, -2.32]]}, {"site": "O2", "mean": -2.61, "tensor": [[-2.53, 0.33, -0.05], [0.3, -2.89, 0.04], [0.01, 0.04, -2.41]]}, {"site": "O3", "mean": -2.61, "tensor": [[-2.44, -0.04, 0], [-0.05, -2.89, -0.31], [-0.05, -0.35, -2.5]]}, {"site": "O4", "mean": -2.6, "tensor": [[-2.39, 0.04, 0.02], [0.01, -2.88, 0.28], [-0.04, 0.32, -2.54]]}, {"site": "O5", "mean": -2.55, "tensor": [[-2.4, -0.06, -0.18], [-0.04, -2.37, -0.25], [-0.21, -0.18, -2.87]]}, {"site": "O6", "mean": -2.6, "tensor": [[-2.46, 0.11, -0.21], [0.08, -2.43, 0.2], [-0.23, 0.15, -2.92]]}, {"site": "O7", "mean": -2.6, "tensor": [[-2.88, -0.11, -0.21], [-0.18, -2.44, -0.08], [-0.19, -0.1, -2.47]]}, {"site": "O8", "mean": -2.62, "tensor": [[-2.99, 0.14, -0.22], [0.19, -2.44, 0.11], [-0.19, 0.12, -2.42]]}, {"site": "O9", "mean": -2.58, "tensor": [[-2.38, -0.17, 0.2], [-0.2, -2.45, 0.19], [0.24, 0.21, -2.91]]}, {"site": "O10", "mean": -2.61, "tensor": [[-2.47, 0.1, 0.2], [0.16, -2.47, -0.2], [0.22, -0.21, -2.88]]}, {"site": "O11", "mean": -2.6, "tensor": [[-2.86, -0.21, 0.24], [-0.18, -2.49, 0.19], [0.22, 0.14, -2.45]]}, {"site": "O12", "mean": -2.61, "tensor": [[-2.87, 0.23, 0.24], [0.22, -2.49, -0.17], [0.21, -0.12, -2.47]]}], "infrared_active_frequencies_cm-1": [88, 88, 89, 92, 94, 95, 95, 99, 99, 101, 102, 105, 120, 123, 125, 128, 128, 131, 131, 133, 135, 142, 142, 144, 145, 150, 151, 161, 166, 169, 177, 178, 180, 182, 191, 192, 195, 200, 200, 202, 202, 204, 232, 232, 236, 240, 242, 244, 259, 261, 268, 268, 269, 269, 270, 272, 273, 276, 277, 279, 279, 280, 282, 284, 286, 288, 288, 290, 292, 294, 295, 296, 300, 302, 303, 309, 311, 314, 316, 317, 322, 324, 329, 337, 340, 342, 346, 347, 351, 354, 365, 368, 370, 376, 377, 384, 386, 393, 393, 397, 401, 411, 476, 478, 480, 482, 508, 509, 510, 513, 519, 522, 531, 533, 535, 536, 540], "permittivity_that_each_adds": [0.0, 0.0, 0.0, 0.0, 0.0, 0.0, 0.0, 0.0, 0.0, 0.0, 0.01, 0.0, 0.0, 0.05, 0.03, 0.05, 0.0, 0.02, 0.0, 0.0, 0.02, 0.0, 0.02, 0.0, 0.0, 0.01, 0.02, 0.06, 0.03, 0.03, 0.01, 0.0, 0.01, 0.06, 0.0, 0.0, 0.06, 0.04, 0.02, 0.05, 0.02, 0.02, 0.27, 0.73, 0.73, 0.28, 0.1, 0.03, 0.33, 1.29, 0.12, 0.6, 1.02, 0.22, 0.46, 0.16, 0.43, 1.41, 0.08, 0.01, 0.02, 0.23, 0.03, 0.22, 0.19, 0.02, 0.02, 0.13, 1.18, 0.62, 0.1, 0.04, 0.0, 0.0, 0.07, 0.02, 0.0, 0.0, 0.01, 0.02, 0.0, 0.01, 0.03, 0.01, 0.07, 0.02, 0.0, 0.04, 0.01, 0.01, 0.0, 0.0, 0.0, 0.01, 0.02, 0.02, 0.01, 0.0, 0.01, 0.01, 0.0, 0.0, 0.0, 0.0, 0.0, 0.0, 0.02, 0.01, 0.01, 0.0, 0.0, 0.0, 0.0, 0.0, 0.0, 0.0, 0.0], "other_optical_frequencies_cm-1": [], "highest_polar_longitudinal_frequency_cm-1": 560}, "structure": {"cell": {"a": 15.718, "b": 11.13, "c": 11.132, "beta": 134.73}, "sites": [["La", "2a", 0, 0, 0], ["La", "2a", 0, 0.4984, 0], ["La", "2b", 0, 0.937, 0.5], ["La", "4c", 0.2164, 0.4661, 0.4687], ["La", "4c", 0.22, 0.9683, 0.9707], ["La", "4c", 0.2474, 0.7151, 0.7157], ["La", "4c", 0.2494, 0.2198, 0.779], ["Y", "2b", 0, 0.4321, 0.5], ["Y", "4c", 0.0005, 0.2191, 0.7487], ["Y", "4c", 0.0018, 0.7154, 0.7498], ["O", "4c", 0.0895, 0.5838, 0.4798], ["O", "4c", 0.0953, 0.8442, 0.9792], ["O", "4c", 0.0965, 0.0921, 0.7115], ["O", "4c", 0.0962, 0.3439, 0.2123], ["O", "4c", 0.1237, 0.3587, 0.7713], ["O", "4c", 0.1267, 0.0831, 0.2828], ["O", "4c", 0.1263, 0.8492, 0.4712], ["O", "4c", 0.1269, 0.5836, 0.974], ["O", "4c", 0.1284, 0.3151, 0.5094], ["O", "4c", 0.1344, 0.1244, 0.0101], ["O", "4c", 0.1348, 0.6225, 0.2612], ["O", "4c", 0.1353, 0.8141, 0.7584]], "relaxed_in": "r²SCAN", "starting_structure": "a guess, made by putting other elements into another crystal's structure, and relaxing or resizing it with learned potentials"}, "ground_state": {"method": "r²SCAN", "program": "dft", "energy_above_hull_meV_per_atom": 26, "magnetic_order": "none"}, "notes_on_the_results": {"notes": ["Of the 12.2 that the ions add to the mean permittivity, 1.41 comes from the vibration at 276 cm⁻¹ (kinetic energy 80% O and 15% Y), 1.29 from that at 261 cm⁻¹ (86% O) and 1.18 from that at 292 cm⁻¹ (90% O). The lowest vibration that adds 0.1 or more is at 232 cm⁻¹ (82% O), and adds 0.27. The polar vibrations' mean frequency, weighted by what each adds and taken over inverse squares, is 258 cm⁻¹.", "The lowest optical vibration's kinetic energy is 92% La, and the highest one's 97% O."]}, "run_times": {"this_property": ["r²SCAN DFPT Γ-point phonons, permittivity and Born charges with their ground state (40 atoms, 16 k-points, further k-points of its own for the field's response): 8.0 min on 16 vCPUs (Intel Xeon)."]}}